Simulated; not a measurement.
{"material": "Fm-3m K₂SnCl₆(111) on P6₃/mmc InGaO₃(0001)", "family": "junctions of semiconductors and insulators", "design": {"substrate": "InGaO3", "film": "K2SnCl6", "fit": 1}, "method": "One abrupt interface between two stoichiometric slabs in vacuum, at 0 K, with the film strained to the substrate. Indices are on the axes of each space group's standard setting. Each crystal was relaxed beforehand in r²SCAN+rVV10 in VASP. The learned potential PET-MAD ranked its faces and endings, and with D3 chose the arrangement, and but for magnetic metals and some other magnets set the film's thinning and inner displacements and each slab's far face, which DFT holds as they are. r²SCAN+rVV10 in our DFT code (PAW, 480 eV, dipole correction) relaxed up to 6 Å on each side of the interface, and the same atoms of each slab alone, for up to three pairs of endings. The values are those of the pair with the highest work of separation less the cost of its two cuts, which is the potential's less what the bare slabs gain in DFT. Band edges are those of the unstrained bulk crystals in HSE06, plus any spin–orbit shift from r²SCAN in VASP, lined up by the atoms' potentials in each slab's middle, and followed to the interface along any field there.", "check_against_measurements": {"summary": "The valence offsets were compared with published measurements on 103 pairs, whatever face was measured, and the conduction offsets on 40, many of them derived from measured gaps. They were 0.91 and 0.93 eV off (root mean square). Half of the valence offsets were within 0.38 eV, but 19 missed by over 1 eV, and the worst by 3.9 eV. Sorted afterwards, those with a face that is said to be made neutral by a partly filled plane, or with a warning of a field, did no better than predicting no change, and those with a gap of over 6 eV were about 1.2 eV off. The work and the dipole are unchecked. About a fifth of the library was added after this comparison: most of its magnets, ordered alloys and semimetals, every crystal of over 24 atoms, and those with Pr, Nd or a noble gas.", "properties": {"valence offset": {"bar": "missed, with a mean error in a change of 0.92 eV, against a bar of 0.35 and 1.76 for predicting no change", "least_change_taken_as_resolved": "0.95 eV"}, "conduction offset": {"bar": "missed, with a mean error in a change of 0.70 eV, against a bar of 0.35 and 1.42 for predicting no change", "least_change_taken_as_resolved": "0.95 eV"}}}, "known_limit": "Our DFT code often warns that a k-mesh, which is shifted off Γ, lacks the crystal's symmetry. For 107 bulk crystals with that warning, the HSE06 gaps were within 0.1 eV of VASP's. Its effect on the slabs is untested.", "warnings": ["Nothing tests how far the two crystals would react in time, or whether this interface could be grown. Other faces, endings or oxygen contents can give very different values."], "caution": "Some of these results are doubtful; see the notes after them.", "substrate": {"formula": "InGaO3", "space_group": "P6_3/mmc", "lattice_lengths_A": [3.322, 3.322, 12.027], "face": "(0001)", "cells_in_the_ending": 2, "outer_planes_before_relaxing": "GaO, O₂ at 2.0 Å", "on_the_relaxed_bare_face": "each element's outermost atom lies at a depth of 0.0 Å for O, 0.7 Å for Ga and 3.5 Å for In", "hse06_gap_eV": 3.3, "r2scan_rvv10_gap_without_spin_orbit_coupling_eV": 2.19, "spin_orbit_coupling_included": true, "bare_ionisation_energy_eV": 8.01, "bare_electron_affinity_eV": 4.71}, "film": {"formula": "K2SnCl6", "space_group": "Fm-3m", "lattice_lengths_A": [9.881, 9.881, 9.881], "face": "(111)", "cells_in_the_ending": 1, "outer_planes_before_relaxing": "KCl₃, Sn at 1.4 Å, KCl₃ at 2.8 Å", "on_the_relaxed_bare_face": "each element's outermost atom lies at a depth of 0.0 Å for Cl, 0.5 Å for K and 1.9 Å for Sn", "note": "The lattice lengths are the unstrained crystal's, and the bare levels the strained film's.", "hse06_gap_eV": 3.7, "r2scan_rvv10_gap_without_spin_orbit_coupling_eV": 2.86, "spin_orbit_coupling_included": true, "bare_ionisation_energy_eV": 7.62, "bare_electron_affinity_eV": 3.93}, "fit": "1 cell of K₂SnCl₆(111) on 4 of InGaO₃(0001), with [1-10] along [11-20], in 38.2 Å² and 96 atoms; the film is strained by −4.9% and −4.9% in the plane and +3.0% along its normal", "values": {"valence_offset_eV": -0.19, "conduction_offset_eV": 0.21, "work_of_separation_J_per_m2": 0.28, "shortest_distance_across_A": 2.9, "interface_dipole_eV": -0.57, "alignment": "straddling (type I), with the lower conduction edge in InGaO₃ and the higher valence edge in InGaO₃"}, "standard_errors": {}, "definitions": {"valence_offset_eV": "The film's valence edge less the substrate's.", "conduction_offset_eV": "The film's conduction edge less the substrate's.", "work_of_separation_J_per_m2": "The energy to part the interface into two relaxed slabs, with the film still strained.", "shortest_distance_across_A": "The shortest distance between an atom of the substrate and one of the film.", "interface_dipole_eV": "How far joining raises the film's levels against the substrate's, from where a common vacuum level puts them."}, "search": ["the learned potential PET-MAD, with D3's dispersion, relaxed 32 placings, and has a work of separation of 0.29 J/m² for this one", "InGaO₃(0001) is made neutral by a partly filled outer plane, and ends, before relaxing and in 2 cells of its face, in GaO, O₂ at 2.0 Å", "K₂SnCl₆ ends, before relaxing and in one cell of its face, in KCl₃, Sn at 1.4 Å, KCl₃ at 2.8 Å"], "other_endings": [], "bonding": "shortest distance across 2.90 Å (K–O, the film's atom first); contacts within 1.17 times their covalent radii and 0.7 Å of both atoms' shortest: K–O 2.6 per nm² at 2.90 Å", "structure": {"cell_A": [[-6.643, 0.0, 0.0], [3.322, -5.753, 0.0], [0.0, 0.0, 56.0]], "symbols": "Ga O O O In In O O Ga O Ga O O O In In O O Ga O Ga O O O In In O O O Ga Ga O O O In In O O Ga O Ga O O O In In O O Ga O Ga O O O In In O O O Ga K Cl Cl Cl Sn Cl Cl Cl K K Cl Cl Cl Sn Cl Cl Cl K K Cl Cl Cl Sn Cl Cl Cl K K Cl Cl Cl Sn Cl Cl Cl K", "substrate_atoms": 60, "positions_from_the_learned_potential_A": [[-1.29, -4.58, 7.65], [-2.06, -3.11, 6.95], [-0.04, -1.94, 9.52], [-1.62, -4.77, 9.43], [1.62, -2.9, 10.47], [-1.63, -2.86, 10.63], [-1.67, -0.96, 11.63], [-3.31, -3.83, 11.56], [-1.66, -0.96, 13.55], [1.66, -2.88, 13.55], [-3.32, -3.84, 13.55], [-1.66, -2.88, 13.55], [-1.66, -0.96, 15.51], [-3.32, -3.84, 15.51], [1.66, -2.88, 16.56], [-1.66, -2.88, 16.56], [-0.0, -1.92, 17.61], [-1.66, -4.79, 17.61], [-0.0, -1.92, 19.57], [1.66, -2.88, 19.57], [-1.66, -4.79, 19.57], [-1.66, -2.88, 19.57], [0.01, -1.92, 21.48], [-1.67, -4.8, 21.56], [1.64, -2.89, 22.48], [-1.62, -2.86, 22.65], [-1.62, -0.94, 23.6], [-3.36, -3.88, 23.68], [-4.57, -2.64, 26.1], [-3.8, -4.12, 25.43], [-2.95, -1.71, 7.65], [-3.72, -0.23, 6.95], [1.62, -4.82, 9.52], [-3.28, -1.89, 9.43], [-0.04, -0.02, 10.47], [0.03, -5.73, 10.63], [-0.01, -3.84, 11.63], [-4.97, -0.95, 11.56], [-0.0, -3.84, 13.55], [0.0, 0.0, 13.55], [-4.98, -0.96, 13.55], [-3.32, 0.0, 13.55], [-0.0, -3.84, 15.51], [-4.98, -0.96, 15.51], [0.0, 0.0, 16.56], [-3.32, 0.0, 16.56], [1.66, -4.79, 17.61], [-3.32, -1.92, 17.61], [1.66, -4.79, 19.57], [0.0, 0.0, 19.57], [-3.32, -1.92, 19.57], [-3.32, 0.0, 19.57], [1.67, -4.79, 21.48], [-3.33, -1.93, 21.56], [-0.03, -0.02, 22.47], [0.04, -5.73, 22.65], [0.06, -3.8, 23.62], [-5.04, -0.97, 23.68], [-3.26, -5.71, 26.09], [-5.47, -1.23, 25.43], [-4.88, -2.78, 48.82], [-3.25, -5.7, 49.05], [0.15, -5.67, 49.04], [-1.58, -2.74, 49.05], [-1.56, -4.7, 47.64], [0.1, -3.71, 46.16], [-3.24, -3.76, 46.17], [-4.86, -0.88, 46.16], [-1.56, -0.87, 46.05], [-1.56, -4.71, 43.24], [-3.23, -1.85, 43.18], [0.13, -1.83, 43.17], [1.75, -4.69, 43.18], [-1.56, -0.87, 41.74], [-3.21, -5.64, 40.29], [0.07, -5.67, 40.3], [-1.54, -2.81, 40.29], [-4.88, -2.79, 40.23], [-1.56, -0.87, 37.37], [0.09, -3.77, 37.3], [-3.19, -3.75, 37.3], [-4.89, -0.85, 37.3], [-4.88, -2.79, 35.86], [-3.21, -1.8, 34.42], [0.07, -1.83, 34.42], [1.78, -4.73, 34.42], [-1.56, -4.71, 34.36], [-4.71, -2.72, 31.56], [-2.86, -5.49, 31.72], [0.43, -5.55, 30.84], [-1.25, -2.62, 30.85], [-1.59, -4.76, 29.74], [-0.41, -4.08, 27.68], [-3.63, -3.93, 28.77], [-5.24, -1.19, 28.76], [-1.77, -1.03, 28.06]], "relaxed_positions_A": [[-1.29, -4.58, 7.65], [-2.06, -3.11, 6.95], [-0.04, -1.94, 9.52], [-1.62, -4.77, 9.43], [1.62, -2.9, 10.47], [-1.63, -2.86, 10.63], [-1.67, -0.96, 11.63], [-3.31, -3.83, 11.56], [-1.66, -0.96, 13.55], [1.66, -2.88, 13.55], [-3.32, -3.84, 13.55], [-1.66, -2.88, 13.55], [-1.66, -0.96, 15.51], [-3.32, -3.84, 15.51], [1.66, -2.88, 16.56], [-1.66, -2.88, 16.56], [0.0, -1.92, 17.61], [-1.66, -4.79, 17.61], [0.0, -1.92, 19.57], [1.66, -2.88, 19.57], [-1.66, -4.79, 19.57], [-1.66, -2.88, 19.57], [0.01, -1.92, 21.48], [-1.66, -4.79, 21.56], [1.64, -2.89, 22.48], [-1.62, -2.85, 22.66], [-1.62, -0.94, 23.6], [-3.35, -3.88, 23.68], [-4.61, -2.66, 26.07], [-3.83, -4.14, 25.43], [-2.95, -1.71, 7.65], [-3.72, -0.23, 6.95], [1.62, -4.82, 9.52], [-3.28, -1.89, 9.43], [-0.04, -0.02, 10.47], [0.03, -5.73, 10.63], [-0.01, -3.84, 11.63], [-4.97, -0.95, 11.56], [0.0, -3.84, 13.55], [0.0, 0.0, 13.55], [-4.98, -0.96, 13.55], [-3.32, 0.0, 13.55], [0.0, -3.84, 15.51], [-4.98, -0.96, 15.51], [0.0, 0.0, 16.56], [-3.32, 0.0, 16.56], [1.66, -4.79, 17.61], [-3.32, -1.92, 17.61], [1.66, -4.79, 19.57], [0.0, 0.0, 19.57], [-3.32, -1.92, 19.57], [-3.32, 0.0, 19.57], [1.67, -4.79, 21.48], [-3.33, -1.92, 21.56], [-0.03, -0.02, 22.48], [0.04, -5.72, 22.66], [0.06, -3.8, 23.62], [-5.04, -0.96, 23.69], [-3.29, -5.73, 26.08], [-5.5, -1.25, 25.43], [-4.86, -2.78, 48.8], [-3.23, -5.7, 49.02], [0.17, -5.67, 49.01], [-1.56, -2.74, 49.02], [-1.54, -4.7, 47.61], [0.12, -3.71, 46.14], [-3.23, -3.75, 46.14], [-4.84, -0.88, 46.13], [-1.54, -0.86, 46.03], [-1.54, -4.7, 43.21], [-3.21, -1.85, 43.15], [0.15, -1.83, 43.15], [1.77, -4.68, 43.15], [-1.54, -0.87, 41.71], [-3.19, -5.63, 40.27], [0.09, -5.66, 40.27], [-1.53, -2.81, 40.26], [-4.86, -2.79, 40.21], [-1.54, -0.87, 37.34], [0.11, -3.77, 37.28], [-3.17, -3.75, 37.27], [-4.87, -0.85, 37.27], [-4.86, -2.79, 35.83], [-3.19, -1.8, 34.39], [0.09, -1.83, 34.39], [1.79, -4.73, 34.39], [-1.54, -4.7, 34.33], [-4.7, -2.72, 31.56], [-2.87, -5.5, 31.69], [0.43, -5.54, 30.83], [-1.25, -2.62, 30.83], [-1.59, -4.76, 29.72], [-0.4, -4.07, 27.67], [-3.63, -3.93, 28.73], [-5.23, -1.18, 28.73], [-1.77, -1.03, 28.09]], "largest_force_eV_per_A": 0.062}, "notes_on_the_results": {"warnings": ["InGaO₃'s bare levels, and so the dipole, are those of its partly filled plane, and may be far from a real surface's. So may the line-up, where the crystals hardly bond."]}, "run_times": ["structure search with the learned potential PET-MAD and D3 (96 atoms): 185 s on 16 vCPUs (AMD EPYC).", "r²SCAN+rVV10 potentials and edges of a bulk crystal in our DFT code, 2 runs (9 to 10 atoms): 5 to 6 s each on 16 vCPUs (AMD EPYC).", "HSE06 band edges of a bulk crystal in our DFT code, 2 runs (9 to 10 atoms): 8 s each on 16 vCPUs (AMD EPYC).", "r²SCAN+rVV10 relaxation of a slab in our DFT code, 3 runs (36 to 96 atoms): 35 to 598 s each on 16 vCPUs (Intel Xeon).", "r²SCAN+rVV10 single point of a slab in our DFT code, 3 runs (36 to 96 atoms): 30 to 83 s each on 16 vCPUs (AMD EPYC, Intel Xeon)."]}